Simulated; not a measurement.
{"formula": "Cm2GeMoO8", "space_group": "I-4", "property": "magnetic ground state among collinear orders", "method": {"name": "r²SCAN", "program": "dft", "known_error": "On compounds of Ce, Yb and the actinides in our tests, it told rightly whether a magnet has a net moment or is an antiferromagnet in 29 of 41, and gave moments to 30 of 43 that have no magnetic order."}, "notes": ["The moments are spins alone, and a site's is that within a sphere whose radius is about 0.4 of its atom's shortest bond.", "A label such as Cm1 counts that element's sites, in the structure's order.", "The values with spin–orbit coupling rest on a further run, with no atom moved and the spins started along c. All the others leave it out.", "Nearly all the compounds of Cm from which the hull is built are copies of like elements' compounds, so a missing competing phase is likelier than usual.", "The gap in r²SCAN is typically 20 to 30% too narrow, by our tests.", "With spin–orbit coupling a gap in r²SCAN is usually too narrow, so it needn't be nearer the real one than the gap without."], "caution": "Some of these results are doubtful; see the notes after them.", "structure": {"cell": {"a": 5.199, "c": 11.376}, "sites": [["Cm", "2a", 0, 0, 0], ["Cm", "2c", 0, 0.5, 0.25], ["Ge", "2b", 0, 0, 0.5], ["Mo", "2d", 0, 0.5, 0.75], ["O", "8g", 0.1479, 0.2466, 0.8305], ["O", "8g", 0.1591, 0.7609, 0.4148]], "relaxed_in": "r²SCAN", "starting_structure": "a guess, made by putting other elements into another crystal's structure, with its cell estimated from like compounds, by learned potentials and a fit to DFT's volumes"}, "values": {"magnetic_order": "ferrimagnetic", "kind_of_order_is_decided_in_this_method": true, "net_moment_μB_per_formula_unit": 0.0, "site_moments_μB": {"Cm1": 6.49, "Cm2": -6.47}, "with_spin_orbit": {"sizes_of_spin_moments_μB": {"Cm": 6.3}}, "without_it_on_the_same_k_points": {"sizes_of_spin_moments_μB": {"Cm": 6.48}}, "list_of_orders": [{"order": "the ground state's order (spins opposed in all of the Cm1–Cm2 pairs at 3.85 Å, none of the Cm1–Cm1 pairs at 5.20 Å and none of the Cm2–Cm2 pairs at 5.20 Å)", "energy_meV_per_magnetic_atom": -7.7}, {"order": "spins opposed in 3/4 of the Cm1–Cm2 pairs at 3.85 Å, half of the Cm1–Cm1 pairs at 5.20 Å and half of the Cm2–Cm2 pairs at 5.20 Å", "energy_meV_per_magnetic_atom": -6.0}, {"order": "spins opposed in half of the Cm1–Cm2 pairs at 3.85 Å, all of the Cm1–Cm1 pairs at 5.20 Å and all of the Cm2–Cm2 pairs at 5.20 Å", "energy_meV_per_magnetic_atom": -4.4}, {"order": "parallel spins", "energy_meV_per_magnetic_atom": 0}]}, "ground_state": {"method": "r²SCAN", "program": "dft", "energy_above_hull_meV_per_atom": 0}, "notes_on_the_results": {"notes": ["By their coarse meshes of k-points, the list's energies can be several meV off.", "Its opposed Cm moments are equal, as in an antiferromagnet, and it counts as ferrimagnetic only because no symmetry relates their sites. Spins are opposed in all of the Cm1–Cm2 pairs at 3.85 Å and in none of the Cm1–Cm1 pairs at 5.20 Å.", "This is the lowest state found from seven collinear starts. The list's distances and energies, per Cm, are from rougher runs with fewer k-points, on the structure relaxed from parallel spins. With the full k-points, and relaxed only where that promised a gain, this state lies 7.7 meV per Cm below parallel spins. Relaxing this order promised next to no gain, so its structure is the one to which the parallel start relaxed. The list leaves out further states, from −4.3 up."]}}